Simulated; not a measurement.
{"material": "amorphous Si₄₀La₃₇Al₂₃ oxynitride with 20% N", "family": "silicate, aluminate and oxynitride glasses", "design": {"Al": 23, "Mg": 0, "Sr": 0, "La": 37, "Y": 0, "Sc": 0, "Ta": 0, "Ti": 0, "nitrogen": 20}, "nominal_atomic_percent": {"Si": 15.71, "La": 14.54, "Al": 9.04, "O": 48.57, "N": 12.14}, "method": "One small cell of this glass, which a learned potential quenched from the melt. r²SCAN in the DFT code relaxed the atoms without spin, in a cell whose volume the potential had set, and HSE06 was run on the result. A gap lies between a cell's highest filled and lowest empty levels at Γ, so tail and defect states count. The formation energy is from the elements' crystals and O₂ and N₂ molecules, with no correction. The quench is many orders of magnitude faster than any real melt's, and the glass has no hydrogen or pores, so a deposited film may be denser or lighter. This composition may crystallise, unmix or lose nitrogen when it is really melted.", "check_against_measurements": "None of these values has been checked against measurements.", "atoms_in_the_cell": {"Al": 8, "La": 12, "N": 10, "O": 39, "Si": 12}, "shows_crystalline_order": false, "formation_energy_ev_per_atom": -2.892, "r2scan_gap_ev": 3.208, "hse06_gap_ev": 4.219, "relaxation": {"converged": true, "steps": 8, "energy_change_ev": -0.171, "largest_force_left_ev_per_angstrom": 0.053}, "structure_from_the_learned_potential": {"cubic_cell_side_angstrom": 10.433, "positions_angstrom": {"Al": [[2.663, 9.323, 7.636], [6.987, 9.585, 4.035], [9.126, 8.854, 1.764], [1.281, 7.906, 1.776], [2.721, 2.733, 1.669], [9.336, 0.882, 3.668], [8.6, 8.058, 9.121], [8.655, 3.147, 0.25]], "La": [[6.303, 2.508, 6.65], [1.742, 6.506, 9.296], [0.029, 2.964, 6.497], [5.423, 1.042, 10.36], [5.568, 9.027, 7.404], [6.005, 5.585, 9.102], [3.582, 4.723, 5.555], [3.777, 8.095, 4.233], [1.202, 0.073, 10.136], [10.154, 9.338, 6.269], [5.565, 4.616, 2.481], [7.447, 6.309, 5.675]], "N": [[3.256, 0.763, 4.183], [5.381, 9.158, 0.692], [10.261, 5.015, 3.461], [0.497, 4.424, 8.635], [8.114, 4.482, 9.563], [1.783, 6.52, 4.073], [2.505, 2.894, 10.232], [2.705, 4.062, 2.891], [3.608, 9.967, 9.139], [9.649, 7.302, 5.434]], "O": [[4.878, 2.657, 8.656], [6.634, 0.456, 8.298], [9.678, 6.691, 8.87], [3.386, 4.857, 8.424], [4.43, 2.044, 2.019], [2.695, 8.217, 0.588], [5.122, 2.822, 4.449], [2.474, 2.662, 6.064], [8.02, 1.567, 10.034], [0.695, 1.753, 8.536], [4.826, 6.057, 4.174], [0.552, 0.533, 4.282], [4.574, 0.875, 6.457], [8.365, 10.349, 4.813], [3.515, 8.275, 6.49], [1.441, 6.123, 1.41], [1.204, 8.601, 8.228], [10.115, 7.724, 2.807], [6.181, 8.517, 5.174], [5.785, 4.768, 6.738], [1.795, 1.209, 1.934], [9.185, 2.591, 4.152], [7.363, 8.547, 2.619], [8.01, 8.272, 0.345], [4.401, 7.425, 9.172], [8.903, 4.759, 6.968], [9.168, 0.119, 2.143], [9.039, 9.77, 8.629], [8.164, 3.532, 1.899], [2.007, 0.111, 6.529], [5.888, 0.393, 3.48], [10.369, 2.804, 0.374], [7.595, 4.747, 4.003], [7.263, 7.541, 8.073], [0.134, 8.719, 0.635], [1.992, 9.189, 2.891], [4.762, 4.226, 0.205], [8.653, 1.656, 7.309], [6.159, 6.539, 1.189]], "Si": [[6.574, 8.09, 1.21], [4.041, 8.658, 10.193], [3.087, 1.154, 5.876], [8.874, 3.997, 3.313], [3.803, 3.64, 9.417], [0.916, 3.054, 9.54], [1.531, 5.255, 2.855], [0.022, 6.693, 4.112], [9.319, 5.074, 8.55], [8.209, 0.779, 8.607], [1.848, 0.327, 3.301], [4.717, 1.493, 3.568]]}}, "structure_relaxed_by_dft": {"cubic_cell_side_angstrom": 10.433, "positions_angstrom": {"Al": [[2.647, 9.408, 7.671], [6.992, 9.595, 4.04], [9.138, 8.799, 1.738], [1.288, 7.88, 1.792], [2.722, 2.729, 1.706], [9.389, 0.854, 3.578], [8.594, 8.017, 9.106], [8.644, 3.17, 0.224]], "La": [[6.281, 2.567, 6.718], [1.702, 6.513, 9.348], [0.04, 2.895, 6.539], [5.397, 1.085, 10.355], [5.563, 9.061, 7.4], [5.966, 5.631, 9.131], [3.552, 4.713, 5.412], [3.831, 8.132, 4.212], [1.097, 0.032, 10.227], [10.163, 9.332, 6.238], [5.648, 4.6, 2.466], [7.406, 6.284, 5.666]], "N": [[3.259, 0.755, 4.209], [5.349, 9.17, 0.727], [10.247, 5.044, 3.4], [0.495, 4.377, 8.599], [8.084, 4.433, 9.473], [1.789, 6.507, 4.075], [2.497, 2.93, 10.279], [2.693, 4.048, 2.937], [3.606, 10.039, 9.173], [9.626, 7.32, 5.433]], "O": [[4.829, 2.686, 8.641], [6.624, 0.464, 8.344], [9.666, 6.655, 8.812], [3.414, 4.934, 8.553], [4.416, 2.015, 2.044], [2.663, 8.26, 0.578], [5.116, 2.829, 4.451], [2.492, 2.688, 6.07], [8.087, 1.541, 10.041], [0.665, 1.73, 8.623], [4.914, 6.071, 4.151], [0.565, 0.502, 4.273], [4.573, 0.88, 6.469], [8.417, 10.326, 4.715], [3.505, 8.393, 6.47], [1.476, 6.103, 1.406], [1.209, 8.641, 8.25], [10.15, 7.748, 2.832], [6.179, 8.538, 5.178], [5.758, 4.804, 6.743], [1.81, 1.186, 1.944], [9.256, 2.562, 4.028], [7.371, 8.564, 2.611], [7.984, 8.247, 0.33], [4.355, 7.479, 9.166], [8.929, 4.715, 6.906], [9.309, 0.082, 2.038], [9.017, 9.731, 8.626], [8.109, 3.567, 1.864], [1.97, 0.19, 6.576], [5.889, 0.402, 3.505], [10.366, 2.889, 0.435], [7.618, 4.69, 4.034], [7.242, 7.52, 8.059], [0.111, 8.565, 0.581], [2.008, 9.174, 2.899], [4.836, 4.135, 0.252], [8.645, 1.579, 7.291], [6.135, 6.555, 1.184]], "Si": [[6.556, 8.107, 1.214], [4.014, 8.706, 10.198], [3.086, 1.176, 5.897], [8.882, 3.984, 3.275], [3.801, 3.663, 9.472], [0.909, 3.057, 9.588], [1.53, 5.245, 2.854], [0.023, 6.695, 4.125], [9.315, 5.034, 8.495], [8.21, 0.75, 8.62], [1.868, 0.31, 3.311], [4.71, 1.489, 3.589]]}}, "run_times": ["a learned potential's quench at 7 K/ps in LAMMPS, 4 melts to a run, 4 runs (400 to 402 atoms): 2,925 to 2,996 s each on 4 vCPUs (Intel Xeon).", "a learned potential's quench of 6 small cells in LAMMPS (79 atoms): 263 s on 4 vCPUs (AMD EPYC).", "r²SCAN relaxation, 6 runs (79 to 81 atoms): 41 to 109 s each on 16 vCPUs (Intel Xeon).", "r²SCAN single point, 6 runs (79 to 81 atoms): 5 to 13 s each on 16 vCPUs (Intel Xeon).", "HSE06 single point, 6 runs (79 to 81 atoms): 21 to 38 s each on 16 vCPUs (Intel Xeon)."]}